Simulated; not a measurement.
{"series": "Ir clusters on Cu(111)", "what_changes": "the number of atoms", "about": "These values are gathered from the members' own records, and the series may have further members that aren't given here. A pair of members is compared in the methods that have both. The methods disagree on it if two put it in opposite orders, each by more than any stated margin, and it's otherwise too close to tell if one is within that margin. Signs are counted likewise. A percentage is null where the mean size is within the margin. Agreement between methods doesn't show that they're right.", "quantities": [{"quantity": "heaped less flat, for the whole cluster (positive if flat is lower), in eV", "methods_and_checks": ["Slab DFT in our DFT code, on the lowest flat and heaped clusters that a search with learned potentials and DFT found. Each semilocal method relaxed those, and any hybrid's or VASP's values are single points. A positive binding is a gain. One that breaks or much stretches a bond of the slab counts as reacted, and is used only where no other was found, or where most clusters react. A cluster is heaped if an atom sits on top of others, or stands over 1.2 Å above one and clearly further from the slab, so an upright one counts. Any other is called flat, and can be tilted, puckered or even three-dimensional. Either may be a saddle. This method missed our own marks against measurements. In r²SCAN+rVV10, dimers' binding on metals had a median error of 47% (0.09 eV; always guessing the measured median gives 34%), too strong in 6 of 14, with the right sign in 10 of 11 changes over 0.1 eV. Lone atoms' binding, nearly all on metals, had a median error of 26% (0.53 eV; always guessing the measured median gives 15%), too strong in 21 of 26, with the right sign in 48 of 62 changes over 0.1 eV. Whether the flat cluster of six is the lower gave the observed wetting in 50 of 59 pairs, and wrongly said 'wets' in 9 and 'does not wet' in 0, while guessing that metals alone are wetted gets 50. No nitride, silica or passivated face was among these. The search can miss a form's lowest cluster, and the slab, its mesh or a sheet's cell can be too small. A search of twice the effort from another seed, on 25 random pairs whose surface mostly stays intact, ended over 0.1 eV lower for 8 of 129 structures and as much higher for 1 (by at most 1.2 eV, or 11% of that one's binding against free atoms). It found 6 forms that the first hadn't, and missed 3. With a denser mesh (and a metal one layer thicker) or a wider sheet, the binding per atom of 12 clusters of four against free atoms moved by at most 0.09 eV (2%). Heaped less flat moved by at most 0.11 eV (10% of its mean size), but for one case whose new search missed the lowest heap, by 2.0 eV."], "members": [{"member": "2 atoms", "r²SCAN+rVV10": 2.29, "RPBE": 1.71, "PBEsol": 2.33}, {"member": "3 atoms", "r²SCAN+rVV10": 1.71, "RPBE": 1.33, "PBEsol": 1.7}, {"member": "4 atoms", "note": "Its own record lists doubts.", "r²SCAN+rVV10": 1.86, "RPBE": 1.42, "PBEsol": 1.7}, {"member": "5 atoms", "note": "Its own record lists doubts.", "r²SCAN+rVV10": 0.87, "RPBE": 0.53, "PBEsol": 0.69}, {"member": "6 atoms", "note": "Its own record lists doubts.", "r²SCAN+rVV10": 1.62, "RPBE": 1.26, "PBEsol": 1.46}], "agreement": {"margin": 0.05, "all methods": {"on_each_member's_sign": {"agree": 5, "disagree": 0}, "on_each_pair's_order": {"agree": 9, "disagree": 0, "too_close_to_tell": 1}}, "RPBE against r²SCAN+rVV10": {"on_each_member's_sign": {"agree": 5, "disagree": 0}, "on_each_pair's_order": {"agree": 10, "disagree": 0}, "mean_difference": -0.42, "mean_absolute_difference_as_percent_of_the_mean_size": 25.1, "mean_absolute_difference_in_changes_between_members_as_percent_of_their_mean_size": 18.2}, "PBEsol against r²SCAN+rVV10": {"on_each_member's_sign": {"agree": 5, "disagree": 0}, "on_each_pair's_order": {"agree": 9, "disagree": 0, "too_close_to_tell": 1}, "mean_difference": -0.094, "mean_absolute_difference_as_percent_of_the_mean_size": 6.6, "mean_absolute_difference_in_changes_between_members_as_percent_of_their_mean_size": 19.2}}}, {"quantity": "binding of the last atom, against a lone adatom, in eV", "methods_and_checks": ["Slab DFT in our DFT code, on the lowest flat and heaped clusters that a search with learned potentials and DFT found. Each semilocal method relaxed those, and any hybrid's or VASP's values are single points. A positive binding is a gain. One that breaks or much stretches a bond of the slab counts as reacted, and is used only where no other was found, or where most clusters react. A cluster is heaped if an atom sits on top of others, or stands over 1.2 Å above one and clearly further from the slab, so an upright one counts. Any other is called flat, and can be tilted, puckered or even three-dimensional. Either may be a saddle. This method missed our own marks against measurements. In r²SCAN+rVV10, dimers' binding on metals had a median error of 47% (0.09 eV; always guessing the measured median gives 34%), too strong in 6 of 14, with the right sign in 10 of 11 changes over 0.1 eV. Lone atoms' binding, nearly all on metals, had a median error of 26% (0.53 eV; always guessing the measured median gives 15%), too strong in 21 of 26, with the right sign in 48 of 62 changes over 0.1 eV. Whether the flat cluster of six is the lower gave the observed wetting in 50 of 59 pairs, and wrongly said 'wets' in 9 and 'does not wet' in 0, while guessing that metals alone are wetted gets 50. No nitride, silica or passivated face was among these. The search can miss a form's lowest cluster, and the slab, its mesh or a sheet's cell can be too small. A search of twice the effort from another seed, on 25 random pairs whose surface mostly stays intact, ended over 0.1 eV lower for 8 of 129 structures and as much higher for 1 (by at most 1.2 eV, or 11% of that one's binding against free atoms). It found 6 forms that the first hadn't, and missed 3. With a denser mesh (and a metal one layer thicker) or a wider sheet, the binding per atom of 12 clusters of four against free atoms moved by at most 0.09 eV (2%). Heaped less flat moved by at most 0.11 eV (10% of its mean size), but for one case whose new search missed the lowest heap, by 2.0 eV."], "members": [{"member": "2 atoms", "r²SCAN+rVV10": 1.72, "RPBE": 1.38, "PBEsol": 1.55}, {"member": "3 atoms", "r²SCAN+rVV10": 1.76, "RPBE": 1.65, "PBEsol": 1.93}, {"member": "4 atoms", "note": "Its own record lists doubts.", "r²SCAN+rVV10": 2.61, "RPBE": 2.1, "PBEsol": 2.49}, {"member": "5 atoms", "note": "Its own record lists doubts.", "r²SCAN+rVV10": 1.88, "RPBE": 1.61, "PBEsol": 1.95}, {"member": "6 atoms", "note": "Its own record lists doubts.", "r²SCAN+rVV10": 2.83, "RPBE": 2.56, "PBEsol": 2.94}], "agreement": {"margin": 0.05, "all methods": {"on_each_member's_sign": {"agree": 5, "disagree": 0}, "on_each_pair's_order": {"agree": 8, "disagree": 0, "too_close_to_tell": 2}}, "RPBE against r²SCAN+rVV10": {"on_each_member's_sign": {"agree": 5, "disagree": 0}, "on_each_pair's_order": {"agree": 8, "disagree": 0, "too_close_to_tell": 2}, "mean_difference": -0.3, "mean_absolute_difference_as_percent_of_the_mean_size": 13.9, "mean_absolute_difference_in_changes_between_members_as_percent_of_their_mean_size": 28.3}, "PBEsol against r²SCAN+rVV10": {"on_each_member's_sign": {"agree": 5, "disagree": 0}, "on_each_pair's_order": {"agree": 8, "disagree": 0, "too_close_to_tell": 2}, "mean_difference": 0.012, "mean_absolute_difference_as_percent_of_the_mean_size": 5.9, "mean_absolute_difference_in_changes_between_members_as_percent_of_their_mean_size": 29.6}}}, {"quantity": "energy per atom over the bulk metal, in eV", "methods_and_checks": ["Slab DFT in our DFT code, on the lowest flat and heaped clusters that a search with learned potentials and DFT found. Each semilocal method relaxed those, and any hybrid's or VASP's values are single points. A positive binding is a gain. One that breaks or much stretches a bond of the slab counts as reacted, and is used only where no other was found, or where most clusters react. A cluster is heaped if an atom sits on top of others, or stands over 1.2 Å above one and clearly further from the slab, so an upright one counts. Any other is called flat, and can be tilted, puckered or even three-dimensional. Either may be a saddle. This method missed our own marks against measurements. In r²SCAN+rVV10, dimers' binding on metals had a median error of 47% (0.09 eV; always guessing the measured median gives 34%), too strong in 6 of 14, with the right sign in 10 of 11 changes over 0.1 eV. Lone atoms' binding, nearly all on metals, had a median error of 26% (0.53 eV; always guessing the measured median gives 15%), too strong in 21 of 26, with the right sign in 48 of 62 changes over 0.1 eV. Whether the flat cluster of six is the lower gave the observed wetting in 50 of 59 pairs, and wrongly said 'wets' in 9 and 'does not wet' in 0, while guessing that metals alone are wetted gets 50. No nitride, silica or passivated face was among these. The search can miss a form's lowest cluster, and the slab, its mesh or a sheet's cell can be too small. A search of twice the effort from another seed, on 25 random pairs whose surface mostly stays intact, ended over 0.1 eV lower for 8 of 129 structures and as much higher for 1 (by at most 1.2 eV, or 11% of that one's binding against free atoms). It found 6 forms that the first hadn't, and missed 3. With a denser mesh (and a metal one layer thicker) or a wider sheet, the binding per atom of 12 clusters of four against free atoms moved by at most 0.09 eV (2%). Heaped less flat moved by at most 0.11 eV (10% of its mean size), but for one case whose new search missed the lowest heap, by 2.0 eV."], "members": [{"member": "2 atoms", "r²SCAN+rVV10": 2.53, "RPBE": 2.25, "PBEsol": 2.71}, {"member": "3 atoms", "r²SCAN+rVV10": 2.23, "RPBE": 1.93, "PBEsol": 2.32}, {"member": "4 atoms", "note": "Its own record lists doubts.", "r²SCAN+rVV10": 1.87, "RPBE": 1.66, "PBEsol": 1.99}, {"member": "5 atoms", "note": "Its own record lists doubts.", "r²SCAN+rVV10": 1.79, "RPBE": 1.59, "PBEsol": 1.89}, {"member": "6 atoms", "note": "Its own record lists doubts.", "r²SCAN+rVV10": 1.59, "RPBE": 1.39, "PBEsol": 1.67}], "agreement": {"margin": 0.04, "all methods": {"on_each_member's_sign": {"agree": 5, "disagree": 0}, "on_each_pair's_order": {"agree": 10, "disagree": 0}}, "RPBE against r²SCAN+rVV10": {"on_each_member's_sign": {"agree": 5, "disagree": 0}, "on_each_pair's_order": {"agree": 10, "disagree": 0}, "mean_difference": -0.238, "mean_absolute_difference_as_percent_of_the_mean_size": 11.9, "mean_absolute_difference_in_changes_between_members_as_percent_of_their_mean_size": 12.1}, "PBEsol against r²SCAN+rVV10": {"on_each_member's_sign": {"agree": 5, "disagree": 0}, "on_each_pair's_order": {"agree": 10, "disagree": 0}, "mean_difference": 0.114, "mean_absolute_difference_as_percent_of_the_mean_size": 5.7, "mean_absolute_difference_in_changes_between_members_as_percent_of_their_mean_size": 9.9}}}]}